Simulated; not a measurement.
{"material": "P2/c InTaO₄(11-1) on P2₁/c ZrO₂(11-1)", "family": "junctions of semiconductors and insulators", "design": {"substrate": "ZrO2", "film": "InTaO4", "fit": 1}, "method": "One abrupt interface between two stoichiometric slabs in vacuum, at 0 K, with the film strained to the substrate. Indices are on the axes of each space group's standard setting. Each crystal was relaxed beforehand in r²SCAN+rVV10 in VASP. The learned potential PET-MAD ranked its faces and endings, and with D3 chose the arrangement, and but for magnetic metals and some other magnets set the film's thinning and inner displacements and each slab's far face, which DFT holds as they are. r²SCAN+rVV10 in our DFT code (PAW, 480 eV, dipole correction) relaxed up to 6 Å on each side of the interface, and the same atoms of each slab alone, for up to three pairs of endings. The values are those of the pair with the highest work of separation less the cost of its two cuts, which is the potential's less what the bare slabs gain in DFT. Band edges are those of the unstrained bulk crystals in HSE06, plus any spin–orbit shift from r²SCAN in VASP, lined up by the atoms' potentials in each slab's middle, and followed to the interface along any field there.", "check_against_measurements": {"summary": "The valence offsets were compared with published measurements on 103 pairs, whatever face was measured, and the conduction offsets on 40, many of them derived from measured gaps. They were 0.91 and 0.93 eV off (root mean square). Half of the valence offsets were within 0.38 eV, but 19 missed by over 1 eV, and the worst by 3.9 eV. Sorted afterwards, those with a face that is said to be made neutral by a partly filled plane, or with a warning of a field, did no better than predicting no change, and those with a gap of over 6 eV were about 1.2 eV off. The work and the dipole are unchecked. About a fifth of the library was added after this comparison: most of its magnets, ordered alloys and semimetals, every crystal of over 24 atoms, and those with Pr, Nd or a noble gas.", "properties": {"valence offset": {"bar": "missed, with a mean error in a change of 0.92 eV, against a bar of 0.35 and 1.76 for predicting no change", "least_change_taken_as_resolved": "0.95 eV"}, "conduction offset": {"bar": "missed, with a mean error in a change of 0.70 eV, against a bar of 0.35 and 1.42 for predicting no change", "least_change_taken_as_resolved": "0.95 eV"}}}, "warnings": ["Nothing tests how far the two crystals would react in time, or whether this interface could be grown. Other faces, endings or oxygen contents can give very different values."], "substrate": {"formula": "ZrO2", "space_group": "P2_1/c", "lattice_lengths_A": [5.141, 5.22, 5.318], "face": "(11-1)", "cells_in_the_ending": 1, "outer_planes_before_relaxing": "O, O₂ at 0.5 Å, Zr₂O at 1.0 Å, Zr₂O at 1.4 Å", "on_the_relaxed_bare_face": "each element's outermost atom lies at a depth of 0.0 Å for O and 0.9 Å for Zr", "hse06_gap_eV": 5.2, "r2scan_rvv10_gap_without_spin_orbit_coupling_eV": 4.13, "spin_orbit_coupling_included": true, "bare_ionisation_energy_eV": 7.84, "bare_electron_affinity_eV": 2.64}, "film": {"formula": "InTaO4", "space_group": "P2/c", "lattice_lengths_A": [4.837, 5.782, 5.162], "face": "(11-1)", "cells_in_the_ending": 1, "outer_planes_before_relaxing": "O₂, O at 0.4 Å, InTaO at 1.0 Å, InTaO at 1.3 Å", "on_the_relaxed_bare_face": "each element's outermost atom lies at a depth of 0.0 Å for O, 0.9 Å for In and 1.0 Å for Ta", "note": "The lattice lengths are the unstrained crystal's, and the bare levels the strained film's.", "hse06_gap_eV": 5.36, "r2scan_rvv10_gap_without_spin_orbit_coupling_eV": 4.31, "spin_orbit_coupling_included": true, "bare_ionisation_energy_eV": 8.72, "bare_electron_affinity_eV": 3.37}, "fit": "1 cell of InTaO₄(11-1) on 1 of ZrO₂(11-1), with [101] along [101], in 44.5 Å² and 144 atoms; the film is strained by −2.6% and −3.9% in the plane and +3.0% along its normal", "values": {"valence_offset_eV": -0.63, "conduction_offset_eV": -0.47, "work_of_separation_J_per_m2": 1.87, "shortest_distance_across_A": 2.03, "interface_dipole_eV": 0.25, "alignment": "staggered (type II), with the lower conduction edge in InTaO₄ and the higher valence edge in ZrO₂"}, "standard_errors": {}, "definitions": {"valence_offset_eV": "The film's valence edge less the substrate's.", "conduction_offset_eV": "The film's conduction edge less the substrate's.", "work_of_separation_J_per_m2": "The energy to part the interface into two relaxed slabs, with the film still strained.", "shortest_distance_across_A": "The shortest distance between an atom of the substrate and one of the film.", "interface_dipole_eV": "How far joining raises the film's levels against the substrate's, from where a common vacuum level puts them."}, "search": ["the learned potential PET-MAD, with D3's dispersion, relaxed 32 placings, and has a work of separation of 1.86 J/m² for this one", "ZrO₂ ends, before relaxing and in one cell of its face, in O, O₂ at 0.5 Å, Zr₂O at 1.0 Å, Zr₂O at 1.4 Å", "InTaO₄ ends, before relaxing and in one cell of its face, in O₂, O at 0.4 Å, InTaO at 1.0 Å, InTaO at 1.3 Å"], "other_endings": [], "bonding": "shortest distance across 2.03 Å (Ta–O, the film's atom first); contacts within 1.17 times their covalent radii and 0.7 Å of both atoms' shortest: Ta–O 2.2 per nm² at 2.03 Å, In–O 2.2 per nm² at 2.09 Å, O–Zr 6.7 per nm² at 2.16–2.27 Å", "structure": {"cell_A": [[6.774, 0.0, 0.0], [3.25, 6.566, 0.0], [0.0, 0.0, 50.4]], "symbols": "O O O Zr O Zr Zr O Zr O O O O O O Zr O Zr Zr O Zr O O O O O O Zr O Zr Zr O Zr O O O O O O Zr O Zr Zr O Zr O O O O O O Zr O Zr Zr O Zr O O O O O O Zr O Zr Zr O Zr O O O O O O Ta In O O In Ta O O O O O O Ta In O O In Ta O O O O O O Ta In O O In Ta O O O O O O Ta In O O In Ta O O O O O O Ta In O O In Ta O O O O O O Ta In O O In Ta O O O", "substrate_atoms": 72, "positions_from_the_learned_potential_A": [[4.4, 2.14, 6.71], [1.41, 1.27, 7.16], [6.15, 4.51, 7.24], [6.16, 2.23, 7.6], [6.01, 0.11, 7.64], [4.51, 5.89, 7.87], [7.93, 5.18, 8.15], [3.12, 4.3, 7.86], [3.01, 2.24, 8.14], [3.23, 0.07, 8.67], [7.78, 3.2, 8.85], [4.98, 2.36, 9.2], [4.26, 6.18, 9.84], [8.24, 5.46, 10.24], [2.77, 2.03, 10.43], [6.24, 6.39, 10.77], [6.05, 4.34, 10.92], [8.02, 3.4, 11.01], [4.73, 2.78, 11.2], [6.7, 1.85, 11.33], [9.74, 6.4, 11.47], [3.22, 4.19, 11.79], [4.5, 0.75, 11.97], [4.93, 6.53, 12.35], [7.8, 3.82, 13.04], [4.98, 3.03, 13.41], [9.51, 6.17, 13.6], [2.99, 3.96, 13.93], [2.79, 1.92, 14.09], [4.75, 1.02, 14.2], [1.48, 0.35, 14.36], [6.69, 6.01, 14.46], [6.49, 3.98, 14.62], [6.74, 1.76, 14.95], [4.5, 4.9, 15.14], [8.45, 4.11, 15.52], [4.55, 1.4, 16.2], [1.73, 0.62, 16.58], [6.26, 3.75, 16.77], [6.51, 1.54, 17.1], [9.56, 6.07, 17.26], [4.75, 5.17, 17.36], [8.25, 4.5, 17.52], [3.44, 3.6, 17.63], [3.24, 1.56, 17.79], [6.74, 5.91, 18.12], [1.25, 2.48, 18.31], [5.2, 1.7, 18.68], [4.55, 5.55, 19.37], [8.51, 4.74, 19.75], [3.02, 1.36, 19.92], [6.51, 5.7, 20.27], [6.32, 3.68, 20.56], [1.5, 2.75, 20.53], [5.0, 2.06, 20.71], [6.93, 1.18, 20.66], [3.24, 5.75, 20.96], [3.49, 3.5, 21.35], [4.77, 0.05, 21.46], [5.19, 6.08, 21.82], [8.09, 2.83, 22.56], [5.26, 2.13, 22.91], [3.06, 5.61, 23.11], [3.26, 3.16, 23.47], [3.19, 1.22, 24.24], [5.08, 0.25, 23.86], [5.04, 6.18, 23.86], [6.94, 5.33, 23.7], [6.76, 3.31, 24.08], [6.87, 1.25, 24.8], [4.83, 4.17, 24.27], [1.9, 3.62, 24.86], [4.58, 3.38, 43.69], [7.31, 3.32, 43.62], [2.77, 5.5, 43.49], [6.0, 2.31, 42.73], [7.63, 5.28, 42.85], [5.63, 5.91, 42.91], [4.57, 0.92, 42.85], [2.61, 1.41, 42.35], [4.12, 4.76, 42.53], [7.34, 1.21, 41.89], [2.78, 3.36, 41.64], [5.58, 3.47, 41.35], [7.79, 5.24, 40.69], [3.8, 5.29, 40.55], [2.8, 0.79, 40.28], [2.44, 3.96, 39.77], [0.79, 0.61, 39.71], [5.54, 1.17, 39.61], [7.79, 2.76, 39.44], [5.77, 3.29, 39.26], [7.4, 6.53, 39.27], [3.74, 3.13, 38.72], [5.98, 5.21, 38.5], [8.77, 5.28, 38.35], [0.96, 0.5, 37.55], [3.75, 0.57, 37.4], [5.99, 2.63, 37.16], [5.6, 5.79, 36.63], [3.99, 2.46, 36.56], [1.96, 2.99, 36.48], [4.19, 4.6, 36.3], [8.93, 5.12, 36.21], [7.32, 1.8, 36.14], [6.93, 4.96, 35.61], [5.92, 0.45, 35.37], [1.94, 0.53, 35.22], [4.15, 2.31, 34.42], [6.94, 2.38, 34.27], [2.4, 4.45, 34.03], [5.54, 1.03, 33.5], [7.17, 4.28, 33.43], [5.15, 4.81, 33.35], [7.37, 6.41, 33.17], [2.09, 0.37, 33.08], [3.73, 3.62, 33.01], [6.87, 0.2, 32.48], [2.33, 2.27, 32.24], [5.12, 2.34, 32.09], [7.33, 4.12, 31.29], [3.35, 4.21, 31.14], [5.59, 6.29, 30.92], [1.96, 2.86, 30.38], [3.6, 6.1, 30.3], [5.1, 0.09, 30.24], [7.33, 1.66, 30.04], [5.31, 2.22, 29.98], [6.94, 5.47, 29.93], [3.31, 2.03, 29.39], [5.49, 4.14, 29.16], [8.32, 4.19, 28.98], [3.66, 5.94, 28.14], [6.56, 6.03, 28.06], [5.55, 1.64, 27.81], [5.16, 4.65, 27.28], [3.52, 1.38, 27.27], [1.52, 1.96, 27.15], [3.74, 3.48, 26.91], [8.51, 4.24, 26.85], [6.88, 0.77, 26.78], [6.49, 3.83, 26.27], [8.53, 6.27, 25.97], [4.86, 6.09, 26.01]], "relaxed_positions_A": [[4.4, 2.14, 6.71], [1.41, 1.27, 7.16], [6.15, 4.51, 7.24], [6.16, 2.23, 7.6], [6.01, 0.11, 7.64], [4.51, 5.89, 7.87], [7.93, 5.18, 8.15], [3.12, 4.3, 7.86], [3.01, 2.24, 8.14], [3.23, 0.07, 8.67], [7.78, 3.2, 8.85], [4.98, 2.36, 9.2], [4.26, 6.18, 9.84], [8.24, 5.46, 10.24], [2.77, 2.03, 10.43], [6.24, 6.39, 10.77], [6.05, 4.34, 10.92], [8.02, 3.4, 11.01], [4.73, 2.78, 11.2], [6.7, 1.85, 11.33], [9.74, 6.4, 11.47], [3.22, 4.19, 11.79], [4.5, 0.75, 11.97], [4.93, 6.53, 12.35], [7.8, 3.82, 13.04], [4.98, 3.03, 13.41], [9.51, 6.17, 13.6], [2.99, 3.96, 13.93], [2.79, 1.92, 14.09], [4.75, 1.02, 14.2], [1.48, 0.35, 14.36], [6.69, 6.01, 14.46], [6.49, 3.98, 14.62], [6.74, 1.76, 14.95], [4.5, 4.9, 15.14], [8.45, 4.11, 15.52], [4.55, 1.4, 16.2], [1.73, 0.62, 16.58], [6.26, 3.75, 16.77], [6.51, 1.54, 17.1], [9.56, 6.07, 17.26], [4.75, 5.17, 17.36], [8.25, 4.5, 17.52], [3.44, 3.6, 17.63], [3.24, 1.56, 17.79], [6.74, 5.91, 18.12], [1.25, 2.48, 18.31], [5.2, 1.7, 18.68], [4.55, 5.55, 19.37], [8.5, 4.74, 19.75], [3.02, 1.36, 19.93], [6.51, 5.7, 20.27], [6.31, 3.68, 20.58], [1.5, 2.74, 20.52], [5.0, 2.06, 20.7], [6.93, 1.18, 20.66], [3.24, 5.75, 20.96], [3.49, 3.5, 21.35], [4.77, 0.04, 21.47], [5.19, 6.08, 21.82], [8.1, 2.79, 22.56], [5.25, 2.12, 22.91], [3.06, 5.6, 23.11], [3.26, 3.16, 23.47], [3.2, 1.22, 24.29], [5.08, 0.24, 23.84], [5.04, 6.18, 23.85], [6.94, 5.33, 23.69], [6.76, 3.31, 24.06], [6.87, 1.25, 24.79], [4.83, 4.17, 24.27], [1.9, 3.63, 24.85], [4.57, 3.37, 43.69], [7.29, 3.31, 43.61], [2.76, 5.49, 43.49], [5.99, 2.3, 42.73], [7.62, 5.27, 42.85], [5.61, 5.9, 42.91], [4.56, 0.91, 42.84], [2.59, 1.4, 42.35], [4.11, 4.75, 42.52], [7.32, 1.2, 41.88], [2.76, 3.34, 41.63], [5.57, 3.46, 41.34], [7.78, 5.23, 40.68], [3.79, 5.28, 40.55], [2.79, 0.78, 40.27], [2.42, 3.95, 39.77], [0.77, 0.6, 39.7], [5.53, 1.16, 39.61], [7.78, 2.75, 39.44], [5.75, 3.28, 39.26], [7.39, 6.52, 39.26], [3.73, 3.12, 38.71], [5.97, 5.19, 38.5], [8.76, 5.27, 38.35], [0.95, 0.48, 37.55], [3.74, 0.56, 37.39], [5.97, 2.62, 37.16], [5.59, 5.77, 36.62], [3.97, 2.45, 36.56], [1.94, 2.98, 36.47], [4.17, 4.58, 36.29], [8.92, 5.11, 36.21], [7.3, 1.79, 36.14], [6.92, 4.94, 35.6], [5.9, 0.44, 35.37], [1.92, 0.52, 35.22], [4.13, 2.3, 34.42], [6.92, 2.37, 34.26], [2.39, 4.43, 34.03], [5.52, 1.02, 33.49], [7.16, 4.27, 33.43], [5.13, 4.79, 33.34], [7.36, 6.4, 33.16], [2.08, 0.36, 33.08], [3.72, 3.6, 33.01], [6.85, 0.19, 32.48], [2.32, 2.25, 32.24], [5.11, 2.33, 32.09], [7.32, 4.11, 31.29], [3.34, 4.2, 31.14], [5.57, 6.28, 30.92], [1.95, 2.84, 30.36], [3.59, 6.08, 30.28], [5.09, 0.07, 30.24], [7.32, 1.64, 30.03], [5.3, 2.21, 29.96], [6.92, 5.46, 29.93], [3.29, 2.01, 29.36], [5.47, 4.13, 29.16], [8.3, 4.17, 28.98], [3.65, 5.93, 28.13], [6.55, 6.02, 28.05], [5.54, 1.63, 27.8], [5.15, 4.64, 27.27], [3.52, 1.34, 27.19], [1.52, 1.95, 27.15], [3.74, 3.46, 26.89], [8.51, 4.24, 26.85], [6.88, 0.77, 26.77], [6.49, 3.81, 26.26], [8.51, 6.27, 25.97], [4.84, 6.08, 26.0]], "largest_force_eV_per_A": 0.055}, "run_times": ["structure search with the learned potential PET-MAD and D3 (144 atoms): 593 s on 16 vCPUs (AMD EPYC).", "r²SCAN+rVV10 potentials and edges of a bulk crystal in our DFT code, 2 runs (12 atoms): 5 to 6 s each on 16 vCPUs (AMD EPYC).", "HSE06 band edges of a bulk crystal in our DFT code, 2 runs (12 atoms): 7 to 8 s each on 16 vCPUs (AMD EPYC).", "r²SCAN+rVV10 relaxation of a slab in our DFT code, 3 runs (72 to 144 atoms): 51 to 503 s each on 16 vCPUs (AMD EPYC, Intel Xeon).", "r²SCAN+rVV10 single point of a slab in our DFT code, 3 runs (72 to 144 atoms): 59 to 173 s each on 16 vCPUs (Intel Xeon)."]}